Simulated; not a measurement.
{"formula": "CaPt2Zn", "space_group": "R-3m", "property": "Bader charges", "method": {"name": "r²SCAN, with Bader's analysis of the density", "program": "our DFT code", "known_error": "In our tests on over 100 crystals, our DFT code's and VASP's mean charges of an element differed by 0.01 e in the median, and by about 0.3 e at most, in perchlorates, where our DFT code's match a calculation with all the electrons."}, "notes": ["Sites are numbered by element in the order of the structure's list, and are given only where an element's atoms differ by 0.05 e or more.", "A Bader charge is not an oxidation state: in a salt it's usually smaller, and in an alloy it also counts how the atoms share the space.", "Our own script averages the atoms' charges, and gives any maximum of the density on a bond between two like atoms of a non-metal or metalloid to those atoms.", "Electrons between the atoms, as in an electride, count as an atom's unless the density has a maximum there.", "The values leave out spin–orbit coupling."], "values": {"mean_charges_e": {"Ca": 1.42, "Pt": -0.92, "Zn": 0.42}, "charges_of_unlike_sites_e": {"Ca1": 1.46, "Ca2": 1.4, "Zn1": 0.35, "Zn2": 0.45}, "mean_basin_volumes_Å3": {"Ca": 13.2, "Pt": 22.9, "Zn": 12.7}}, "structure": {"cell": {"a": 5.546, "c": 24.24}, "sites": [["Ca", "3a", 0, 0, 0], ["Ca", "6c", 0, 0, 0.1392], ["Pt", "18h", 0.1649, 0.8351, 0.2507], ["Zn", "3b", 0, 0, 0.5], ["Zn", "6c", 0, 0, 0.3338]], "relaxed_in": "r²SCAN", "starting_structure": "a guess, made by putting other elements into another crystal's structure, and relaxing or resizing it with learned potentials"}, "ground_state": {"method": "r²SCAN", "program": "our DFT code", "energy_above_hull_meV_per_atom": 0, "magnetic_order": "none"}, "run_times": {"this_property": ["Our DFT code, r²SCAN single point with Bader charges (12 atoms, 450 k-points): 43 s on 4 vCPUs (Intel Xeon)."]}}